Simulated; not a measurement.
{"formula": "Cs2Al2O3F2", "space_group": "C2/m", "property": "orbital make-up of the electronic states", "method": {"name": "r²SCAN, with Löwdin's projections of the states", "program": "our DFT code", "known_error": "In our tests on 61 crystals, our DFT code and VASP agreed within 0.05 eV on a centre and 1 point on a share nine times in ten, but another choice of orbitals often changes a share by 10 to 60% of itself, and typically moves a centre by 0.1 eV, or by 0.3 for an early metal's d and 0.7 for a metal's p."}, "notes": ["Our DFT code projects the states on free atoms' orbitals, made orthogonal by Löwdin's method, and our own script averages over energy, so counts and shares are approximate.", "A shell's centre is the mean energy of the middle 80% of its filled states, over all its element's atoms, and its marks are the means around their 10% and 90% points. Its count includes its share of the bonds, so a formally empty shell has one too.", "What a shell has below the lowest energy that is counted, as in the 2s bands of N, O and F, is left out, so its count can be short.", "Energies are from the valence-band top, and states are counted down to −12 eV, or −17 for Cs 5p. A shell may have gaps between its marks, so its centre is a mean and needn't be a level. Weight in a distant band can pull a mark far out, and the centre too.", "The shares of the highest filled and the lowest empty state are means over any states that are degenerate with them. Those within 0.3 eV can differ, since a flatter band nearby can outweigh that state.", "The empty d shell of Cs isn't projected on, so the other atoms' shares take in part of that weight.", "These states are calculated without spin–orbit coupling, which would split Cs 5p.", "The remaining notes are on the crystal's structure and ground state.", "The gap in r²SCAN is typically 20 to 30% too narrow, by our tests."], "caution": "Some of these results are doubtful; see the notes after them.", "values": {"filled_shells": {"Cs 5p": {"electrons_per_atom": 5.9, "centre_eV": -6.64, "lower_mark_eV": -7.0, "upper_mark_eV": -5.6}, "Al 3p": {"electrons_per_atom": 0.7, "centre_eV": -3.14, "lower_mark_eV": -6.3, "upper_mark_eV": -1.0}, "O 2p": {"electrons_per_atom": 5.3, "centre_eV": -1.62, "lower_mark_eV": -4.3, "upper_mark_eV": -0.3}, "F 2p": {"electrons_per_atom": 5.7, "centre_eV": -3.69, "lower_mark_eV": -5.2, "upper_mark_eV": -2.7}}, "shares_within_0.3_eV_of_the_valence_band_top_percent": {"O 2p": 95, "Al 3p": 1, "F 2p": 1, "the rest": 2}, "shares_within_0.3_eV_of_the_conduction_band_bottom_percent": {"O 2p": 1, "Al 3p": 1, "the rest": 98}, "shares_of_the_highest_filled_state_percent": {"O 2p": 97, "Al 3p": 1, "F 2p": 1, "the rest": 2}, "shares_of_the_lowest_empty_state_percent": {"the rest": 100}}, "structure": {"cell": {"a": 11.475, "b": 8.616, "c": 6.754, "beta": 90.8}, "sites": [["Cs", "4i", 0.0965, 0, 0.7347], ["Cs", "4i", 0.3494, 0, 0.3421], ["Al", "8j", 0.1271, 0.3078, 0.1263], ["O", "4e", 0.25, 0.25, 0], ["O", "4g", 0, 0.2581, 0], ["O", "4i", 0.3682, 0, 0.7979], ["F", "8j", 0.1263, 0.203, 0.3484]], "relaxed_in": "r²SCAN", "starting_structure": "a guess, made by putting other elements into another crystal's structure, and relaxing or resizing it with learned potentials"}, "ground_state": {"method": "r²SCAN", "program": "our DFT code", "energy_above_hull_meV_per_atom": 0, "magnetic_order": "none"}, "notes_on_the_results": {"notes": ["The highest energy at which Cs 5p holds most of the states is −6.10 eV, and the next band begins 0.30 eV above that.", "The rest of the states lies in shells that aren't named, such as most elements' outer s, or in no orbital, as between the atoms. At the conduction-band bottom it is so large that the named shells are a poor description. Most metals' empty p shells aren't projected on, so their neighbours' counts and shares take in part of that weight."]}, "run_times": {"this_property": ["Our DFT code, r²SCAN single point with density of states (18 atoms, 4×4×4 k-mesh, 8×8×8 k-mesh for the density of states): 38 s on 16 vCPUs (Intel Xeon)."]}}